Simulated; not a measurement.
{"reaction": "Hf(CH3O)(MeCp)2(CH3) + SiH3OH → Hf(OSiH3)(CH3O)(MeCp)2 + CH4", "site": "SiH3OH stands for a lone silanol, in its smallest model. The surface is silica.", "what": "Exchange. It breaks Hf–C and H–O, and makes Hf–O and H–C.", "abbreviations": {"MeCp": "methylcyclopentadienyl, C6H7"}, "about": "In area-selective deposition, unwanted growth often starts at a few sites or flaws of the surface that should stay bare. This is one first reaction at such a site, of a precursor, a fragment of one, an inhibitor, a co-reactant or a by-product. The second reactant is a small molecule that stands for one site of a surface, and its other groups only cap the bonds that would go on into the solid. It's free in the gas, so it lacks the solid's stiffness, crowding and neighbouring sites, and a cap that bends round and binds can set a value or a trend. Each molecule is taken as a monomer, though some dimerise, as many of Al's do. The entropies and rates are those of two free molecules, so they don't give a chance of sticking to a surface. The reaction was listed by rule, so the same pair may react faster in another way, and its molecules may never have been made. A complex may be held by a cap, and needn't be the lowest. Formulas show which atoms were joined at the start, and no multiple bonds.", "method": {"program": "PySCF 2.15.1, in Gaussian basis sets with density fitting. Elements beyond Kr have scalar-relativistic core potentials, and lighter ones no relativity.", "search": "The learned potential OrbMol-v2 searched each molecule's shapes, conformers and spins. It sought the path from random guesses with the bonds half made, and by drawing the free molecules together, and followed each saddle down on both sides. Isomers of one complex are taken to interconvert freely.", "structures": "The lowest few forms of each molecule and the lowest path's saddles were relaxed in ωB97X-D3(BJ), in def2-TZVP with def2-SVP on C and H. So were that path's intermediates, and the reactants' complex and the deepest one where the potential binds them by over 34 kJ/mol, in one whole spin. That functional also gave the harmonic vibrations (by finite differences), the dipoles, the Mayer bond orders and the Hirshfeld charges, whose free atoms are spherical, spin-restricted Hartree–Fock ones.", "energies": "Single points on those structures in def2-TZVPD, with no counterpoise correction. ωB97M-V is the main method, and each molecule has the spin that is lowest in it. Open shells are unrestricted, and so is a singlet saddle, pair's complex or molecule with a partly filled d shell, where ωB97X-D3(BJ) finds that lower. Those states were tested for stability only in that functional, from which the others start. The d⁰ molecules of Cr, Ru and Os were tested too, unless a doubt says otherwise, but are taken as open shells only where all four functionals prefer that by 8 kJ/mol or more, since exact exchange favours it. Other singlet molecules are restricted and untested. r²SCAN has no exact exchange, and usually puts barriers too low. Spin–orbit coupling is left out, but for the levels of free O, OH and halogen atoms, which are from separate first-order PBE0 runs in our DFT code.", "thermal_terms": "Ideal gases at 1 bar, of rigid rotors with unscaled harmonic vibrations, each in one conformer. The entropy of modes under about 100 cm⁻¹ is damped by Grimme's formula. All the methods share these terms.", "rates": "Transition-state theory from the free reactants over each saddle, with Eckart's tunnelling. That is in series with their meeting, as hard spheres 5 Å across, and with the products' parting, by detailed balance with such a meeting (or for a single product, with its falling apart at kT/h). They're forward rates, in the limit of high pressure, with any complex in a steady state. An error of 10 kJ/mol changes one eightfold at 300 °C. The shared entropies' error can be tenfold too, and isn't in the spread."}, "known_errors": ["Against measurements on small molecules, ωB97M-V missed three of our five marks. Its reaction enthalpies are off by 7 kJ/mol on average (8%) in 27 cases with no transition metal, which passed, and by 20 (24%) in 14 with one, which missed. Its 16 rates of abstraction are off threefold on average, which passed. Its 12 other rates are off twentyfold, and their changes between like cases by 106%, which missed. The worst are its only two of transition metals: Ti(NMe2)4 with NH3 is ten million times too slow, for no known reason, and Fe(CO)4 with H2, which changes spin, 20,000 times too fast. Its 20 activation energies are off by 7 kJ/mol (42%), which missed. In that order CCSD(T), which lacks that Ti case, is off by 6%, 16%, elevenfold, eightfold and 21%. Four more cases have no calculated rate. Nearly all the rates are of silanes and germanes, and none is of Mo, W, Ru, Rh or Ir, nor of an exchange between centres, a silylation, an addition to an oxo or a transfer of O.", "In 47 random cases with a rate, most of them small, a separate search from other random starts gave one over ten times higher in 1 (2%), by 300,000 times, and over ten times lower in 2.", "DFT refines only the potential's lowest saddle for a stage, unless that fails. ", "No site's model was checked against a measurement on a surface. So a small difference between two sites may be chance."], "molecules": {"Hf(CH3O)(MeCp)2(CH3)": {"spin": "singlet", "reacting_bonds": ["Hf–C 2.27 Å, order 1.07"], "charges_e": ["Hf +0.56"], "dipole_D": 1.67, "symmetry_number": 1}, "SiH3OH": {"spin": "singlet", "reacting_bonds": ["H–O 0.96 Å, order 0.94"], "dipole_D": 1.35, "symmetry_number": 1}, "Hf(OSiH3)(CH3O)(MeCp)2": {"spin": "singlet", "reacting_bonds": ["Hf–O 2.01 Å, order 0.85"], "charges_e": ["Hf +0.62"], "dipole_D": 2.32, "symmetry_number": 1}, "CH4": {"spin": "singlet", "reacting_bonds": ["H–C 1.10 Å, order 1.00"], "dipole_D": 0.0, "symmetry_number": 12}}, "reaction_enthalpy_at_298_K_kJ_mol": {"ωB97M-V": -179.5, "PW6B95-D3(BJ)": -182.7, "PBE0-D3(BJ)": -175.8, "r²SCAN-D4": -185.3, "range": "9.5 kJ/mol, 5% of their mean size", "signs": "agree"}, "of_which_zero_point_kJ_mol": 1.0, "reaction_entropy_at_298_K_J_mol_K": -31.0, "ωB97M-V_reaction_free_energy_at_1_bar_kJ_mol": {"100 °C": -167.2, "200 °C": -162.9, "300 °C": -158.2, "400 °C": -153.3}, "paths": [{"whole_spin": "singlet", "tries": 224, "path": "The lowest found. A lower one may exist.", "stages": [{"saddle_between": "the reactants' complex and the products' complex, by descents on the potential, whose saddle is like this one", "imaginary_mode_cm-1": "1035i", "enthalpy_over_the_free_reactants_at_298_K_kJ_mol": {"ωB97M-V": 24.6, "PW6B95-D3(BJ)": 18.2, "PBE0-D3(BJ)": 21.5, "r²SCAN-D4": 18.5, "range": "6.4 kJ/mol, 31% of their mean size", "signs": "agree"}, "of_which_zero_point_kJ_mol": 1.8, "entropy_at_298_K_J_mol_K": -208.4, "parting": ["Hf–C 2.53 Å, order 0.72", "H–O 1.11 Å, order 0.50"], "forming": ["Hf–O 2.16 Å, order 0.63", "H–C 1.50 Å, order 0.32"], "other_bonds_between_the_two": ["Hf–H 2.17 Å, order 0.19", "O–Si 2.14 Å, order 0.33"], "charge_on_the_first_reactants_atoms_e": 0.22, "structure_Å": "Hf 0.00 0.00 0.00; C -2.05 -1.39 -0.50; H -2.06 -2.48 -0.32; H -2.74 -1.19 -1.34; H -2.52 -0.93 0.38; C 0.80 -3.48 0.30; H 0.99 -4.33 0.97; H -0.16 -3.67 -0.22; H 1.59 -3.46 -0.46; C 0.76 -2.19 1.07; C -0.33 -1.70 1.86; H -1.29 -2.19 1.98; C 0.06 -0.49 2.47; H -0.55 0.11 3.13; C 1.39 -0.20 2.04; H 1.99 0.66 2.34; C 1.82 -1.27 1.22; H 2.79 -1.35 0.72; C -0.24 2.28 -2.66; H -0.80 1.57 -3.28; H -0.44 3.29 -3.02; H 0.83 2.07 -2.81; C -0.61 2.14 -1.21; C -1.81 1.60 -0.70; H -2.63 1.20 -1.30; C -1.76 1.63 0.72; H -2.54 1.29 1.40; C -0.52 2.22 1.09; H -0.17 2.40 2.10; C 0.19 2.51 -0.10; H 1.19 2.95 -0.15; C 3.01 0.94 -0.86; H 3.06 1.91 -1.37; H 3.21 1.10 0.22; H 3.82 0.30 -1.26; O 1.77 0.32 -1.07; O 0.04 -0.98 -1.92; H -0.89 -1.35 -1.44; Si 1.56 -1.13 -2.63; H 1.22 -2.18 -3.65; H 2.66 -1.80 -1.87; H 2.04 -0.02 -3.49"}]}], "rates": {"°C": [100, 200, 300, 400], "log10_rate_constant_cm3_per_molecule_and_s": {"ωB97M-V": [-20.5, -19.7, -19.2, -18.7], "PW6B95-D3(BJ)": [-19.6, -19.0, -18.6, -18.3], "PBE0-D3(BJ)": [-20.0, -19.4, -18.9, -18.5], "r²SCAN-D4": [-19.6, -19.0, -18.6, -18.3], "range": [0.9, 0.7, 0.6, 0.4]}, "ωB97M-V_log10_chance_per_collision": [-11.0, -10.3, -9.8, -9.4], "ωB97M-V_limited_at_300_°C_by": "a saddle", "ωB97M-V_tunnelling_factor_at_the_highest_saddle": [2.0, 1.5, 1.3, 1.2]}, "doubts": ["Some of these results are doubtful; see the notes after them."], "notes_on_the_results": {"doubts": ["The highest saddle is also held by another of the model's groups (O–Si 2.14 Å, order 0.33). Unless that is a neighbouring group of the site itself, a surface may not offer it, so the saddle may lie too low."]}, "run_times": ["search over shapes, conformers and spins, with the learned potential OrbMol-v2, 2 runs (36 to 37 atoms): 297 to 360 s each on 16 vCPUs (AMD EPYC).", "ωB97X-D3(BJ) relaxations and vibrations, and single points in four functionals, in PySCF, 2 runs (36 to 37 atoms): 8,254 to 11,629 s each on 16 vCPUs (AMD EPYC).", "search over shapes, conformers and spins, with the learned potential OrbMol-v2, 2 runs (5 to 6 atoms): 9 to 14 s each on 4 vCPUs (AMD EPYC, Intel Xeon).", "ωB97X-D3(BJ) relaxations and vibrations, and single points in four functionals, in PySCF, 2 runs (5 to 6 atoms): 15 to 55 s each on 4 vCPUs (AMD EPYC).", "search for a reaction's path, with the learned potential OrbMol-v2, 2 runs (42 atoms): 2,025 to 3,743 s each on 16 vCPUs (AMD EPYC, Intel Xeon).", "ωB97X-D3(BJ) saddle search and vibrations, and single points in four functionals, in PySCF (42 atoms): 5,468 s on 32 vCPUs (AMD EPYC).", "ωB97X-D3(BJ) relaxation of a complex, in PySCF (42 atoms): 2,944 s on 32 vCPUs (Intel Xeon)."]}